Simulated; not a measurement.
{"formula": "Ba2LaF7", "space_group": "P2_1/c", "property": "Bader charges", "method": {"name": "r²SCAN, with Bader's analysis of the density", "program": "our DFT code", "known_error": "In our tests on over 100 crystals, our DFT code's and VASP's mean charges of an element differed by 0.01 e in the median, and by about 0.3 e at most, in perchlorates, where our DFT code's match a calculation with all the electrons."}, "notes": ["A Bader charge is not an oxidation state: in a salt it's usually smaller, and in an alloy it also counts how the atoms share the space.", "Our own script averages the atoms' charges, and gives any maximum of the density on a bond between two like atoms of a non-metal or metalloid to those atoms.", "The remaining notes are on the crystal's structure and ground state.", "The gap of a halide in r²SCAN is typically 25 to 35% too narrow, by our tests."], "caution": "The crystal's structure or ground state is in some doubt; see the notes after the results.", "values": {"mean_charges_e": {"Ba": 1.73, "La": 2.36, "F": -0.83}, "mean_basin_volumes_Å3": {"Ba": 22.7, "La": 18.0, "F": 14.4}}, "structure": {"cell": {"a": 5.538, "b": 13.332, "c": 8.917, "beta": 90.87}, "sites": [["Ba", "4e", 0.248, 0.0817, 0.3697], ["Ba", "4e", 0.2404, 0.7365, 0.3908], ["La", "4e", 0.2723, 0.0908, 0.8565], ["F", "4e", 0.0155, 0.2628, 0.3598], ["F", "4e", 0.0102, 0.093, 0.63], ["F", "4e", 0.248, 0.5708, 0.2349], ["F", "4e", 0.2506, 0.1596, 0.1033], ["F", "4e", 0.2829, 0.546, 0.5548], ["F", "4e", 0.5053, 0.0933, 0.6267], ["F", "4e", 0.499, 0.7578, 0.1421]], "relaxed_in": "r²SCAN", "starting_structure": "a guess, made by putting other elements into another crystal's structure, and relaxing or resizing it with learned potentials"}, "ground_state": {"method": "r²SCAN", "program": "our DFT code", "energy_above_hull_meV_per_atom": 25, "magnetic_order": "none"}, "notes_on_the_results": {"notes": ["The remaining notes are on the crystal's structure and ground state.", "The crystal's relaxation moved far from the starting structure."]}, "run_times": {"this_property": ["Our DFT code, r²SCAN single point with Bader charges (40 atoms, 60 k-points): 46 s on 16 vCPUs (AMD EPYC)."]}}